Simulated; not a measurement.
{"formula": "BaAl2P2", "space_group": "P2_1/c", "property": "elastic stiffness", "method": {"name": "r²SCAN, from the stresses under strains of about 1% with the atoms relaxed, at 0 K", "program": "dft", "known_error": "In our tests of r²SCAN on semiconductors and insulators without moments, the bulk modulus was typically 6% from the measured one (167 crystals), and the shear modulus 4%, mostly too high (57)."}, "notes": ["The constants are the independent ones, in Voigt's notation, with x along a and y in the plane of a and b.", "The first three moduli are a polycrystal's, as Hill's means of Reuss's and Voigt's bounds, and they give the sound speeds and the Debye temperature. The hydrostatic bulk modulus is a single crystal's, in the limit of zero pressure. The minimum conductivity is Cahill's estimate of what vibrations alone would carry in the same solid fully disordered, at high temperature, and isn't the crystal's.", "An elastically stable crystal can still have unstable vibrations.", "The remaining notes are on the crystal's structure and ground state.", "The gap in r²SCAN is typically 20 to 30% too narrow, by our tests."], "caution": "The crystal's structure or ground state is in some doubt; see the notes after the results.", "structure": {"cell": {"a": 7.476, "b": 9.712, "c": 7.412, "beta": 115.18}, "sites": [["Ba", "4e", 0.0818, 0.0985, 0.2741], ["Al", "4e", 0.4373, 0.7131, 0.8788], ["Al", "4e", 0.4428, 0.0057, 0.769], ["P", "4e", 0.2388, 0.6797, 0.0613], ["P", "4e", 0.298, 0.1179, 0.9655]], "relaxed_in": "r²SCAN", "starting_structure": "a guess, made by putting other elements into another crystal's structure, and relaxing or resizing it with learned potentials"}, "values": {"bulk_modulus_GPa": 49.3, "shear_modulus_GPa": 31.5, "young_modulus_GPa": 77.9, "poisson_ratio": 0.24, "elastically_stable": true, "elastic_constants_GPa": {"C11": 92.2, "C12": 20.5, "C13": 38.9, "C22": 80.2, "C23": 37.0, "C33": 83.2, "C44": 45.0, "C55": 39.5, "C66": 30.0, "C15": -17.2, "C25": 6.9, "C35": -5.6, "C46": 4.3}, "density_g_per_cm3": 3.45, "hydrostatic_bulk_modulus_GPa": 48.7, "bulk_modulus_bounds_GPa": [48.7, 49.8], "shear_modulus_bounds_GPa": [29.5, 33.5], "universal_anisotropy_index": 0.7, "bulk_over_shear_modulus": 1.56, "young_moduli_along_x_y_z_GPa": [67.8, 60.8, 56.0], "linear_compressibilities_along_x_y_z_per_TPa": [7.35, 7.97, 5.21], "longitudinal_sound_speed_km_per_s": 5.14, "transverse_sound_speed_km_per_s": 3.02, "mean_sound_speed_km_per_s": 3.35, "debye_temperature_K": 344, "minimum_lattice_thermal_conductivity_W_per_m_K": 0.74}, "ground_state": {"method": "r²SCAN", "program": "dft", "energy_above_hull_meV_per_atom": 19, "magnetic_order": "none"}, "notes_on_the_results": {"notes": ["The remaining notes are on the crystal's structure and ground state.", "Learned potentials relaxed some other structures of this formula and put them higher, and DFT didn't calculate them, so one may still be lower."]}, "run_times": {"this_property": ["r²SCAN relaxation in a fixed cell for the elastic constants, 9 runs (20 atoms, 48 k-points): from 13 s (4 steps) to 28 s (5 steps) on 16 vCPUs (AMD EPYC), summing to 3.1 min."]}}